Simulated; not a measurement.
{"property": "nucleation of a metal on a surface: a small cluster", "metal": "Ta", "atoms": 3, "substrate": "Si(111), with one H on each top Si atom", "series": ["Ta clusters on Si(111), with one H on each top Si atom, by the number of atoms", "Clusters of 3 atoms on Si(111), with one H on each top Si atom, by the metal", "Clusters of 3 Ta atoms, by the substrate"], "slab": "The slab was cut from the bulk crystal, with 3 bilayers and an H-capped back. The lowest bilayer and its H are held. Its cell has 72 atoms.", "method": "Plane-wave PAW DFT, with a dipole correction, a 2×2 k-mesh and 0.03 eV of Gaussian smearing, from which the energies are extrapolated to none. r²SCAN+rVV10 (cutoff 510 eV) chose the structures. PBEsol (510 eV) and rev-vdW-DF2 (510 eV) relaxed those again wherever they give a value, with no wider search. All are on r²SCAN+rVV10's lattice. In the DFT code each final energy had a search for lower electronic states with collinear spins, which doesn't try every magnetic order. There is no spin–orbit, zero-point or thermal term, and no vibrations were calculated. The free atom is in each method's lowest state, which needn't be the real atom's.", "search": "The learned potentials PET-MAD-S v1.6.0 and PET-OMat-S v1.0.0 (with D3) and a third one relaxed 594 random, grown and altered starts, some of them as deep as the lone adatom, and any that split or came within 4.3 Å of its periodic image was dropped. r²SCAN+rVV10 at 450 eV on a 1×1 k-mesh shifted off Γ began to relax 12 of their low structures, and went on with 3, of which 1 had the full settings. A potential also chose some of the relaxations' steps, but every structure here ends on DFT's own forces (at most 0.06 eV/Å, or 0.08 in the other relaxed methods). The lone adatom was relaxed from a structure that another search had found.", "definitions": "On the learned potentials most of this metal's clusters break bonds of this surface, so flat and heaped ones aren't compared. The energies are of the lowest structure that was met by relaxing clusters onto the surface, and include any reaction, so the binding against free atoms is only a lower bound. A positive binding is a gain.", "known_errors": "This method missed our own marks against measurements. In r²SCAN+rVV10, dimers' binding on metals had a median error of 47% (0.09 eV; always guessing the measured median gives 34%), too strong in 6 of 14, with the right sign in 10 of 11 changes over 0.1 eV. Lone atoms' binding, nearly all on metals, had a median error of 26% (0.53 eV; always guessing the measured median gives 15%), too strong in 21 of 26, with the right sign in 48 of 62 changes over 0.1 eV. Whether the flat cluster of six is the lower gave the observed wetting in 50 of 59 pairs, and wrongly said 'wets' in 9 and 'does not wet' in 0, while guessing that metals alone are wetted gets 50. No nitride, silica or passivated face was among these. A search of twice the effort from another seed, on 5 random pairs of this sort, ended over 0.1 eV lower for 3 of 10 structures and as much higher for 1 (by at most 0.6 eV, or 4% of that one's binding against free atoms).", "doubts": ["Some of these results are doubtful; see the notes after them."], "energies_eV": {"binding per atom, against lone adatoms": {"r²SCAN+rVV10": 1.26, "PBEsol": 0.88, "rev-vdW-DF2": 1.38}, "energy per atom over the bulk metal": {"r²SCAN+rVV10": 2.1, "PBEsol": 1.87, "rev-vdW-DF2": 2.02}, "binding per atom, against free atoms": {"r²SCAN+rVV10": 6.21, "PBEsol": 7.06, "rev-vdW-DF2": 6.24}}, "agreement_on_the_sign": {"binding per atom, against lone adatoms": "all 3 methods agree"}, "structures_in_r²SCAN+rVV10": {"surface_cell_ang": [[11.53, 0.0], [-5.77, 9.99]], "lowest": {"shape": "planar", "distances_between_neighbours_ang": [2.58, 2.59, 2.67], "each_atom's_nearest_in_the_slab_ang": ["H 1.78, H 1.94, H 1.95, Si 2.62, Si 2.65, Si 2.67", "H 1.90, H 1.94, Si 2.60, Si 2.62, Si 2.64", "H 1.90, H 1.95, Si 2.59, Si 2.60, Si 2.61, Si 2.88"], "heights_over_the_clean_slab's_highest_atom_but_H_ang": [1.68, 1.67, 1.57], "slab_bonds_parted": {"H–Si": 4}, "largest_move_of_a_slab_atom_but_H_ang": 0.43, "atoms'_Hirshfeld_moments_muB": [0.0, 0.5, 0.2], "moment_of_the_cell_muB": 1.0, "highest_filled_and_lowest_empty_level_on_the_mesh_from_the_vacuum_eV": [-4.92, -4.66], "binding_within_the_cluster_lifted_off_and_frozen_eV": 8.77, "binding_of_that_frozen_cluster_to_the_slab_eV": 9.85, "distance_to_its_periodic_image_ang": 8.9, "atoms_from_its_middle_ang": ["Ta -1.34 -0.74 0.04", "Ta 0.01 1.47 0.03", "Ta 1.33 -0.73 -0.07"], "nearest_slab_atoms_ang": ["H -1.99 -1.18 1.64", "H -1.19 0.74 1.30", "H 0.08 -1.50 1.14", "H 1.33 0.72 1.23", "H -3.62 -1.95 -0.11", "Si 1.94 -1.04 -2.57", "Si 1.92 1.21 -1.71", "Si -0.06 -2.15 -1.75", "Si -2.03 1.22 -1.59", "Si -0.08 2.36 -2.46", "Si -2.03 -1.00 -2.52", "Si 3.63 -2.02 -1.23", "H -0.06 4.37 -0.09", "Si -3.92 -2.06 -1.60"]}}, "lone_adatom": {"binding_against_the_free_atom_eV": {"r²SCAN+rVV10": 4.95, "PBEsol": 6.18, "rev-vdW-DF2": 4.85}, "in_r²SCAN+rVV10": {"each_atom's_nearest_in_the_slab_ang": ["Si 2.44, Si 2.44, Si 2.45, Si 2.45, Si 2.71, Si 2.73"], "heights_over_the_clean_slab's_highest_atom_but_H_ang": [-4.58], "largest_move_of_a_slab_atom_but_H_ang": 0.13, "bader_charge_e": 0.71, "atoms'_Hirshfeld_moments_muB": [0.2], "moment_of_the_cell_muB": 0.5, "work_function_eV": 4.11}}, "free_atom's_unpaired_electrons": {"r²SCAN+rVV10": 3.0, "PBEsol": 3.0, "rev-vdW-DF2": 3.0, "HSE06+D3(BJ)": 3.0}, "bulk_metal_cohesive_energy_eV": {"r²SCAN+rVV10": 8.3, "PBEsol": 8.93, "rev-vdW-DF2": 8.26}, "clean_slab_in_r²SCAN+rVV10": {"band_edges_from_the_vacuum_on_a_3x3_mesh_through_Gamma_eV": [-4.92, -3.63]}, "other_runs": "Those of the lone adatom, the clean slab and the other references are in this pair's record of two atoms, and each smaller cluster's in its own.", "notes_on_the_results": {"doubts": ["The lone adatom lies 4.6 Å below the slab's highest atom but H, and so in the surface or a hollow of it.", "In r²SCAN+rVV10 the lone adatom has sunk into the surface, while 3 of the 3 atoms of the cluster that the energies use lie over 1.5 Å higher. So its bindings against lone adatoms include the cost of bringing those up, and don't say how atoms bind when they meet on top of the surface.", "On the learned potentials, bonds of the slab parted under 100% of the clusters of four that were let down on it. Such structures are many, so a lower one may well have been missed, for the lone adatom too."]}, "run_times": ["relaxations with a learned potential, and not DFT, 2 runs (75 atoms): 13 to 21 s each on one shared H100.", "search for a cluster's structures on the learned potential PET-MAD-S v1.6.0 (75 atoms): 767 s on 8 vCPUs (Intel Xeon).", "search for a cluster's structures on the learned potential PET-OMat-S v1.0.0 (75 atoms): 771 s on 8 vCPUs (Intel Xeon).", "r²SCAN+rVV10 points of a first look at a cluster, in the DFT code, 6 runs (75 atoms): 94 to 268 s each on 8 vCPUs (AMD EPYC, Intel Xeon).", "r²SCAN+rVV10 points of a first look at a cluster (first steps chosen on PET-MAD-S v1.6.0, corrected to them), in the DFT code (75 atoms): 283 s on 8 vCPUs (Intel Xeon).", "r²SCAN+rVV10 points of a first look at a cluster (first steps chosen on PET-OMat-S v1.0.0, corrected to them), in the DFT code (75 atoms): 349 s on 8 vCPUs (Intel Xeon).", "r²SCAN+rVV10 points that relax a cluster (first steps chosen on PET-OMat-S v1.0.0, corrected to them), in the DFT code (75 atoms): 63 s on 8 vCPUs (Intel Xeon).", "r²SCAN+rVV10 points that relax a cluster (first steps chosen on PET-MAD-S v1.6.0, corrected to them), in the DFT code (75 atoms): 98 s on 8 vCPUs (Intel Xeon).", "r²SCAN+rVV10 points that relax a cluster, in the DFT code (75 atoms): 120 s on 8 vCPUs (AMD EPYC).", "r²SCAN+rVV10 points that relax a cluster, with the search for lower states (first steps chosen on PET-OMat-S v1.0.0, corrected to them), in the DFT code (75 atoms): 186 s on 16 vCPUs (AMD EPYC).", "search for a cluster's structures at the lone adatom's depth, on the learned potential PET-MAD-S v1.6.0 (75 atoms): 70 s on 16 vCPUs (AMD EPYC).", "search for a cluster's structures at the lone adatom's depth, on the learned potential PET-OMat-S v1.0.0 (75 atoms): 55 s on 16 vCPUs (Intel Xeon).", "r²SCAN+rVV10 points of a first look at a cluster (first steps chosen on PET-MAD-S v1.6.0, corrected to them), in the DFT code, 2 runs (75 atoms): 23 to 24 s each on one H100.", "r²SCAN+rVV10 points of a first look at a cluster (first steps chosen on PET-OMat-S v1.0.0, corrected to them), in the DFT code, 2 runs (75 atoms): 23 to 27 s each on one H100.", "PBEsol points that relax a cluster, with the search for lower states (first steps chosen on PET-OMat-S v1.0.0, corrected to them), in the DFT code (75 atoms): 133 s on 16 vCPUs (Intel Xeon 6975P-C).", "rev-vdW-DF2 points that relax a cluster, with the search for lower states (first steps chosen on PET-OMat-S v1.0.0, corrected to them), in the DFT code (75 atoms): 94 s on 16 vCPUs (AMD EPYC).", "r²SCAN+rVV10 single points of a cluster lifted off its slab, with the search for lower states, in the DFT code (3 atoms): 313 s on 8 vCPUs (AMD EPYC 9755)."]}